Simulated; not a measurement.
{"property": "local vibrational modes of a defect", "host": "In₀.₅Ga₀.₅As, with In and Ga in alternate (001) planes (the real alloy is mostly random)", "formula": "InGaAs2", "defect": "C on a site of As paired with an interstitial H", "symbol": "C_As–H_i", "charge": "0", "space_group_of_the_host": "P-4m2", "series": ["Local modes of an interstitial H paired with another defect, in In₀.₅Ga₀.₅As, with In and Ga in alternate (001) planes (the real alloy is mostly random)", "Local modes of C_As–H_i in In₀.₅Ga₀.₅As, with In and Ga in alternate (001) planes (the real alloy is mostly random), by charge", "Local modes of C_As–H_i(0) across hosts"], "method": "Every value is calculated by DFT, and not measured, in the plane-wave PAW program VASP 6.6.1, and is in the meta-GGA r²SCAN unless it's under another method's name. The cell has 64 sites, on the lattice of r²SCAN in our DFT code, with a shifted 2×2×2 k-mesh, a cutoff of 500 eV and the PAW files As_GW, C_GW_new, Ga_d_GW, H_GW and In_d. Each run began with a rough one in PBEsol. The form and spin that it starts from were the lowest at this charge in HSE06, in a search of many sites, shapes and spins in our DFT code, on an earlier build, in which this charge is stable for some Fermi levels. That leaves out states whose carrier spreads into the host's bands. Such a search misses a lower form in about 4% of cases. r²SCAN relaxed that start, and moved each light atom (H#2 and C#1) by ±0.02 Å along three axes. The other force constants began as the perfect supercell's in r²SCAN, with guessed springs for new bonds. Those that a local mode needs were then calculated, by further moves along it, until at least 95% of it lay along calculated moves. That analysis is by our own code. To compare methods, r²SCAN, the screened hybrid HSE06 and the GGAs PBEsol and RPBE were each set to relax the defect in a cell of 64 sites with one k-point, and to move it there along the highest of those modes, up to three (only the highest of a degenerate set), allowing for a small change in their shape. All keep that one lattice. Each method's own would change its values. A stretch's anharmonic levels solve Schrödinger's equation on r²SCAN's curve along that mode alone. That leaves out its coupling to bends, rotation and the neighbours' own motion, which matters most for H between two atoms or in a strong hydrogen bond. There is no dispersion term, spin–orbit coupling, temperature or zero-point expansion of the lattice.", "lab_check": "For modes of H, r²SCAN passed a check against 43 measured lines, mostly stretches, in Si, Ge, III–V and II–VI compounds and oxides. Taking the anharmonic fundamental where one is given, it was 3.3% off on average and 12% at worst, and its changes between defects in one host were 15% off, with the right sign in all 61 that were over 3%. Ten of those stretches have only a harmonic value, which was 5% too high on average. With the same anharmonic shifts, HSE06 was about 4% off (mostly too high), PBEsol 6% (mostly too low) and RPBE 3%. For modes of heavier atoms, r²SCAN passed a check against 45 measured lines in semiconductors, with none in an oxide. It found no mode for one. Its harmonic values of the rest were 2.0% off on average and 9% at worst, and its changes between defects in one host were 8% off, with the right sign in 269 of the 270 that were over 3%. HSE06 was about 2% off, and PBEsol and RPBE 3 to 4% too low. Over both H and heavier atoms, 45 isotope shifts were 4.6% off. Most of the measured lines were read in abstracts, reviews and tables, and no mode in a gap of the host's bands was among them.", "known_error": "No larger cell was tried in this host. In silicon, a cell of this size with this k-mesh mostly gave wavenumbers up to 3% lower than one of 216 sites, and another structure for H beside Pt or Ag. Harder PAW files at 950 eV changed 115 defects' modes by 0.5% on average and 7% at most. Moving every atom changed three defects' by at most 0.2%. A mode near a band's edge can count as local in one cell and not in another, and one can be missed if it's weakly localised, above all in a gap, or if it lies mostly on a displaced neighbour. Under 1,000 cm⁻¹ HSE06's values, which come from its forces, are now and then rough. ", "definitions": "A local mode here lies outside the perfect crystal's phonon bands (over 1% above their top, or in a gap and 2.5% clear of them), and has at least 30% of its kinetic energy on the light atoms and their neighbours. The defect's other atoms may have modes of their own, which are given apart, and only where they were calculated and lie over 2% above the bands. The point group is that of the atoms within about 3 Å of the defect, to 0.05 Å. Modes that it makes degenerate are given as one, at their mean, since the cell's shape and its k-points can split them, and can lower the point group too. Wavenumbers are harmonic unless they're called anharmonic, and are for each element's commonest isotope. Whether a mode shows in infrared absorption or Raman scattering isn't calculated. A light atom's force constants and own wavenumbers are with every other atom held, along its three principal axes, and aren't lines of a spectrum. Its quartiles are those of the wavenumbers among which its kinetic energy along that axis is shared once all atoms move. Inside the host's bands these are rough, since they rest mostly on the perfect crystal's force constants, and are no sharp lines. A small v is a vacancy.", "notes": ["The perfect host's force constants were partly calculated with the PAW file In_d_GW in place of In_d.", "In the search r²SCAN preferred a somewhat different structure, so in r²SCAN this one may be metastable."], "structure_in_r²SCAN": {"shape": "One C lies 0.41 Å from a 4-fold site of As, with 1 H at 1.11 Å, 1 Ga at 2.01 Å and 2 In at 2.21 Å. One H lies between the sites, with 1 C at 1.11 Å, 2 Ga at 2.37 to 2.51 Å and 2 In at 2.72 Å. Those two atoms are 1.11 Å apart.", "point_group": "Cs", "atoms_Å": {"C#1": "0.000 0.000 0.000", "H#2": "0.870 0.000 0.688", "Ga#3": "-1.574 0.000 1.251", "In#4": "0.251 -1.810 -1.248", "In#5": "0.252 1.810 -1.248"}, "largest_force_left_eV/Å": 0.005}, "electrons_in_r²SCAN": {"net_spin_μB": 0, "least_gap_within_one_spin_at_the_k_point_eV": 1.31, "energies_of_other_net_spins_above_it_unrelaxed_with_64_sites_and_one_k_point_eV": {"2 μB": 1.36}}, "top_of_the_host's_phonon_bands_in_r²SCAN": "267 cm⁻¹, from the force constants of a perfect cell of 216 sites. Those lack the long-range field of the longest longitudinal optical waves, which may lie higher, or in a gap. Without that field a gap among the optical bands can also close, and a mode in it then isn't listed.", "local_modes": [{"r²SCAN_wavenumber_cm⁻¹": 2855, "degeneracy": 1, "lies": "968% above the host's phonon bands", "motion": "It mainly stretches C#1–H#2.", "shares_of_its_kinetic_energy": {"H#2": 0.93, "C#1": 0.07}, "moves_for_a_longest_of_1": {"C#1": "-0.06 0.00 -0.05", "H#2": "0.79 0.00 0.62"}, "changes_of_bonds_with_those_moves": {"C#1–H#2": 1.08}, "direction_of_H#2's_move": "52° from the c axis", "isotopes_in_r²SCAN": [{"change": "D in place of H at H#2", "wavenumber_cm⁻¹": 2095, "shift_cm⁻¹": -760.6, "ratio_of_H's_to_D's": 1.363}, {"change": "¹³C in place of ¹²C at C#1", "wavenumber_cm⁻¹": 2847, "shift_cm⁻¹": -8.2}], "anharmonic_in_r²SCAN": {"fundamental_cm⁻¹": 2691, "change_from_the_harmonic_%": -5.8, "first_overtone_cm⁻¹": 5215, "fundamental_with_D_cm⁻¹": 2007, "ratio_of_H's_to_D's": 1.341, "change_in_C#1–H#2_in_Å_and_energy_in_eV": ["-0.287 2.184", "-0.143 0.390", "0.000 0.000", "0.143 0.214", "0.287 0.643", "0.430 1.104", "0.574 1.528"]}, "by_method_with_64_sites_and_one_k_point_cm⁻¹": {"r²SCAN": 2882, "HSE06": 2945, "PBEsol": 2813, "RPBE": 2857}, "methods'_range_as_%_of_their_mean": 4.6}, {"r²SCAN_wavenumber_cm⁻¹": 815, "degeneracy": 1, "lies": "205% above the host's phonon bands", "motion": "H#2 moves across its bond to C#1: a bend, or wag.", "shares_of_its_kinetic_energy": {"H#2": 0.86, "C#1": 0.13}, "moves_for_a_longest_of_1": {"C#1": "0.06 0.00 -0.10", "H#2": "-0.63 0.00 0.78"}, "changes_of_bonds_with_those_moves": {"C#1–Ga#3": 0.11}, "direction_of_H#2's_move": "39° from the c axis", "isotopes_in_r²SCAN": [{"change": "D in place of H at H#2", "no_value": "It then mixes with other modes, or no longer counts as local."}, {"change": "¹³C in place of ¹²C at C#1", "wavenumber_cm⁻¹": 811, "shift_cm⁻¹": -3.9}], "by_method_with_64_sites_and_one_k_point_cm⁻¹": {"r²SCAN": 828, "HSE06": 850, "PBEsol": 799, "RPBE": 812}, "methods'_range_as_%_of_their_mean": 6.2}, {"r²SCAN_wavenumber_cm⁻¹": 740, "degeneracy": 1, "lies": "177% above the host's phonon bands", "motion": "H#2 moves across its bond to C#1: a bend, or wag.", "shares_of_its_kinetic_energy": {"H#2": 0.83, "C#1": 0.17}, "moves_for_a_longest_of_1": {"C#1": "0.00 -0.13 0.00", "H#2": "0.00 1.00 0.00"}, "changes_of_bonds_with_those_moves": {"C#1–In#4": -0.11, "C#1–In#5": 0.11}, "direction_of_H#2's_move": "90° from the c axis", "isotopes_in_r²SCAN": [{"change": "D in place of H at H#2", "no_value": "It then mixes with other modes, or no longer counts as local."}, {"change": "¹³C in place of ¹²C at C#1", "wavenumber_cm⁻¹": 736, "shift_cm⁻¹": -4.5}], "by_method_with_64_sites_and_one_k_point_cm⁻¹": {"r²SCAN": 754, "HSE06": 777, "PBEsol": 731, "RPBE": 742}, "methods'_range_as_%_of_their_mean": 6.1}, {"r²SCAN_wavenumber_cm⁻¹": 573, "degeneracy": 1, "lies": "114% above the host's phonon bands", "shares_of_its_kinetic_energy": {"C#1": 0.8, "H#2": 0.12, "Ga#3": 0.07}, "moves_for_a_longest_of_1": {"C#1": "0.49 0.00 -0.57", "H#2": "0.65 0.00 -0.76", "Ga#3": "-0.08 0.00 0.05"}, "changes_of_bonds_with_those_moves": {"C#1–Ga#3": 0.83, "C#1–In#4": -0.4, "C#1–In#5": -0.4}, "direction_of_C#1's_move": "41° from the c axis", "isotopes_in_r²SCAN": [{"change": "D in place of H at H#2", "wavenumber_cm⁻¹": 511, "shift_cm⁻¹": -61.9, "ratio_of_H's_to_D's": 1.121}, {"change": "¹³C in place of ¹²C at C#1", "wavenumber_cm⁻¹": 555, "shift_cm⁻¹": -18.2}]}, {"r²SCAN_wavenumber_cm⁻¹": 522, "degeneracy": 1, "lies": "95% above the host's phonon bands", "shares_of_its_kinetic_energy": {"C#1": 0.78, "H#2": 0.16, "In#4": 0.03, "In#5": 0.03}, "moves_for_a_longest_of_1": {"C#1": "0.00 -0.64 0.00", "H#2": "0.00 -1.00 0.00"}, "changes_of_bonds_with_those_moves": {"C#1–In#4": -0.56, "C#1–In#5": 0.56}, "direction_of_C#1's_move": "90° from the c axis", "isotopes_in_r²SCAN": [{"change": "D in place of H at H#2", "wavenumber_cm⁻¹": 455, "shift_cm⁻¹": -66.7, "ratio_of_H's_to_D's": 1.147}, {"change": "¹³C in place of ¹²C at C#1", "wavenumber_cm⁻¹": 505, "shift_cm⁻¹": -16.4}]}, {"r²SCAN_wavenumber_cm⁻¹": 397, "degeneracy": 1, "lies": "48% above the host's phonon bands", "shares_of_its_kinetic_energy": {"C#1": 0.83, "H#2": 0.07, "Ga#3": 0.04, "In#4": 0.02, "In#5": 0.02}, "moves_for_a_longest_of_1": {"C#1": "0.74 0.00 0.65", "H#2": "0.61 0.00 0.79", "Ga#3": "-0.09 0.00 0.01", "In#4": "-0.01 -0.03 -0.04", "In#5": "-0.01 0.03 -0.04"}, "changes_of_bonds_with_those_moves": {"C#1–Ga#3": 0.25, "C#1–In#4": 0.33, "C#1–In#5": 0.33}, "direction_of_C#1's_move": "49° from the c axis", "isotopes_in_r²SCAN": [{"change": "D in place of H at H#2", "wavenumber_cm⁻¹": 383, "shift_cm⁻¹": -13.8, "ratio_of_H's_to_D's": 1.036}, {"change": "¹³C in place of ¹²C at C#1", "wavenumber_cm⁻¹": 384, "shift_cm⁻¹": -13.0}]}], "light_atoms_in_r²SCAN": [{"atom": "H#2", "neighbours_Å": {"C#1": 1.11}, "principal_axes": [{"axis": "-0.79 0.00 -0.62", "force_constant_eV/Å²": 28.0, "own_wavenumber_cm⁻¹": 2749, "quartiles_cm⁻¹": [2860, 2860, 2860]}, {"axis": "0.62 0.00 -0.79", "force_constant_eV/Å²": 2.28, "own_wavenumber_cm⁻¹": 784, "quartiles_cm⁻¹": [820, 820, 820]}, {"axis": "0.00 1.00 0.00", "force_constant_eV/Å²": 1.84, "own_wavenumber_cm⁻¹": 705, "quartiles_cm⁻¹": [740, 740, 740]}], "harmonic_zero_point_energy_saved_by_D_meV": 75}, {"atom": "C#1", "neighbours_Å": {"H#2": 1.11, "Ga#3": 2.01, "In#4": 2.212, "In#5": 2.212}, "principal_axes": [{"axis": "-0.78 0.00 -0.62", "force_constant_eV/Å²": 32.7, "own_wavenumber_cm⁻¹": 861, "quartiles_cm⁻¹": [400, 400, 400]}, {"axis": "-0.62 0.00 0.78", "force_constant_eV/Å²": 15.4, "own_wavenumber_cm⁻¹": 591, "quartiles_cm⁻¹": [570, 570, 570]}, {"axis": "0.00 -1.00 0.00", "force_constant_eV/Å²": 13.5, "own_wavenumber_cm⁻¹": 553, "quartiles_cm⁻¹": [520, 520, 520]}]}], "bonds_by_method_with_64_sites_and_one_k_point_Å": {"C#1–H#2": {"r²SCAN": 1.107, "HSE06": 1.105, "PBEsol": 1.119, "RPBE": 1.111}}, "host_crystal": {"primitive_cell_Å": ["4.1530 0.0000 0.0000", "0.0000 4.1530 0.0000", "0.0000 0.0000 5.9224"], "supercell_matrices": {"64 sites": [[2, -2, 0], [2, 2, 0], [0, 0, 2]]}}, "run_times": ["r²SCAN relaxation, force constants and local modes, in VASP, in the small cell, on a 2×2×2 k-mesh (65 atoms): 5,651 s on 32 vCPUs (AMD EPYC).", "r²SCAN relaxation and displacements, in VASP, in the small cell (65 atoms): 1,368 s on 16 vCPUs (AMD EPYC).", "HSE06 relaxation and displacements, in VASP, in the small cell (65 atoms): 2,425 s on 32 vCPUs (Intel Xeon).", "PBEsol relaxation and displacements, in VASP, in the small cell (65 atoms): 730 s on 16 vCPUs (AMD EPYC).", "RPBE relaxation and displacements, in VASP, in the small cell (65 atoms): 561 s on 16 vCPUs (AMD EPYC).", "r²SCAN single point at another spin, in VASP, in the small cell (65 atoms): 166 s on 32 vCPUs (AMD EPYC)."]}